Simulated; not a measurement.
{"formula": "TiW4B6", "space_group": "Cmmm", "property": "orbital make-up of the electronic states", "method": {"name": "r²SCAN, with Löwdin's projections of the states", "program": "our DFT code", "known_error": "In our tests on 61 crystals, our DFT code and VASP agreed within 0.05 eV on a centre and 1 point on a share nine times in ten, but another choice of orbitals often changes a share by 10 to 60% of itself, and typically moves a centre by 0.1 eV, or by 0.3 for an early metal's d and 0.7 for a metal's p."}, "notes": ["Our DFT code projects the states on free atoms' orbitals, made orthogonal by Löwdin's method, and our own script averages over energy, so counts and shares are approximate.", "A shell's centre is the mean energy of the middle 80% of its filled states, over all its element's atoms, and its marks are the means around their 10% and 90% points. Its count includes its share of the bonds, so a formally empty shell has one too.", "Energies are from the Fermi level, and states are counted down to −17 eV. A shell may have gaps between its marks, so its centre is a mean and needn't be a level. Weight in a distant band can pull a mark far out, and the centre too.", "Densities of states are of both spins, and are converged to about 5%, except beside narrow peaks and in dips. Those at the Fermi level are averaged over about 0.1 eV, so beside a steep edge they take in its tail.", "The rest of the states lies in shells that aren't named, such as most elements' outer s, or in no orbital, as between the atoms. Most metals' empty p shells aren't projected on, so their neighbours' counts and shares take in part of that weight.", "These states are calculated without spin–orbit coupling, which would split W 5d."], "values": {"filled_shells": {"Ti 3d": {"electrons_per_atom": 2.9, "centre_eV": -3.49, "lower_mark_eV": -8.6, "upper_mark_eV": -0.5}, "W 5d": {"electrons_per_atom": 4.9, "centre_eV": -4.3, "lower_mark_eV": -8.5, "upper_mark_eV": -0.9}, "B 2p": {"electrons_per_atom": 2.6, "centre_eV": -5.99, "lower_mark_eV": -10.5, "upper_mark_eV": -3.0}}, "states_at_the_fermi_level_per_eV_per_atom": 0.33, "mean_states_per_eV_per_atom_in_ranges_from_the_fermi_level": {"−1.5 to 0 eV": 0.26, "−0.3 to 0 eV": 0.34, "0 to 0.3 eV": 0.31, "0 to 1.5 eV": 0.38}, "shares_at_the_fermi_level_percent": {"W 5d": 65, "Ti 3d": 17, "B 2p": 14, "the rest": 3}, "states_at_the_fermi_level_per_eV_per_atom_of_its_element": {"Ti 3d": 0.63, "W 5d": 0.59, "B 2p": 0.084}}, "structure": {"cell": {"a": 3.075, "b": 22.217, "c": 3.165}, "sites": [["Ti", "2a", 0, 0, 0], ["W", "4i", 0, 0.3848, 0], ["W", "4j", 0, 0.1947, 0.5], ["B", "4i", 0, 0.2732, 0], ["B", "4j", 0, 0.0816, 0.5], ["B", "4j", 0, 0.4606, 0.5]], "relaxed_in": "r²SCAN", "starting_structure": "a guess, made by putting other elements into another crystal's structure, and relaxing or resizing it with learned potentials"}, "ground_state": {"method": "r²SCAN", "program": "our DFT code", "energy_above_hull_meV_per_atom": 10, "magnetic_order": "none"}, "notes_on_the_results": {"notes": ["Within 1.5 eV of the Fermi level the density of states, per eV and atom and averaged over about 0.1 eV, is highest (0.51) at the upper end of that range. Within 1.5 eV of the Fermi level it is lowest (0.12) at the lower end of that range."]}, "run_times": {"this_property": ["Our DFT code, r²SCAN single point with density of states (11 atoms, 1,584 k-points, 10,164-point k-mesh for the density of states): 39 s on 16 vCPUs (AMD EPYC)."]}}